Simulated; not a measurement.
{"series": "Selective deposition: each precursor on a layer of benzotriazole on bare W(110)", "what_changes": "the precursor", "about": "These values are gathered from the members' own records, and the series may have further members that aren't given here. A pair of members is compared in the methods that have both. The methods disagree on it if two put it in opposite orders, each by more than any stated margin, and it's otherwise too close to tell if one is within that margin. Signs are counted likewise. A percentage is null where the mean size is within the margin. Agreement between methods doesn't show that they're right.", "quantities": [{"quantity": "the whole precursor's adsorption energy on the full layer, in eV", "methods_and_checks": ["Plane-wave PAW DFT on slabs in the DFT code. Learned potentials proposed the structures, r²SCAN+rVV10 converged them, and any other method is a single point on those. Energies have no zero-point terms. Each member has the fastest of its searched reactions, by transition-state theory at 250 °C and 10 Pa, so the sort can change along the series. A product can fall back until its by-product leaves, or until a further step uses it up, which is assumed to take a second. An H atom that splits off an arriving molecule on a metal is assumed not to return. The layer is one packing in a small periodic cell, on an ideal slab, and a missing molecule repeats in every cell. A real layer has a range of gaps, and boundaries and dirt, and can spread aside to make room. A co-reactant can also change it, as by hydrolysing a silane's remaining ligands. So these numbers don't say whether a real film grows. No barrier in a layer has been checked against a measurement. Forty cases on layers were searched again, from another seed and with twice the effort. In r²SCAN+rVV10, 76 bound states moved by 0.06 eV on average (5% of the binding), and three were lower by 0.2 to 0.9 eV. 126 reactions' tops moved by 0.15 eV (13% of their mean distance from the gas's level): 12 were lower by 0.2 to 1.3 eV, and 14 higher by 0.2 to 1.0. So the fastest rate at 250 °C moved over a hundredfold on 17 of 75 faces. Both searches share their potentials and their rules for sites, and can miss the same path. These are calculated steps on ideal slabs, and no forecast of whether or where a film grows, even where the methods agree. A rule that we built on such steps called 22 of 50 published cases of selective deposition rightly (44%), where always saying “no selectivity” gets 25."], "members": [{"member": "Hf(NMe₂)₄ [tetrakis(dimethylamido)hafnium]", "r²SCAN+rVV10": -1.12, "rev-vdW-DF2": -0.94, "optB88-vdW": -1.25}, {"member": "HfCl₄ [hafnium tetrachloride]", "r²SCAN+rVV10": -1.43, "rev-vdW-DF2": -1.16, "optB88-vdW": -1.38}, {"member": "HfCp(NMe₂)₃ [(cyclopentadienyl)tris(dimethylamido)hafnium]", "r²SCAN+rVV10": -1.25, "rev-vdW-DF2": -1.04, "optB88-vdW": -1.34}, {"member": "Mo(CO)₆ [hexacarbonylmolybdenum]", "r²SCAN+rVV10": -0.62, "rev-vdW-DF2": -0.44, "optB88-vdW": -0.65}, {"member": "MoCl₅ [molybdenum pentachloride]", "r²SCAN+rVV10": -2.26, "rev-vdW-DF2": -1.77, "optB88-vdW": -1.96}], "agreement": {"margin": 0.1, "all methods": {"on_each_member's_sign": {"agree": 5, "disagree": 0}, "on_each_pair's_order": {"agree": 8, "disagree": 0, "too_close_to_tell": 2}}, "rev-vdW-DF2 against r²SCAN+rVV10": {"on_each_member's_sign": {"agree": 5, "disagree": 0}, "on_each_pair's_order": {"agree": 9, "disagree": 0, "too_close_to_tell": 1}, "mean_difference": 0.266, "mean_absolute_difference_as_percent_of_the_mean_size": 19.9, "mean_absolute_difference_in_changes_between_members_as_percent_of_their_mean_size": 19.8}, "optB88-vdW against r²SCAN+rVV10": {"on_each_member's_sign": {"agree": 5, "disagree": 0}, "on_each_pair's_order": {"agree": 8, "disagree": 0, "too_close_to_tell": 2}, "mean_difference": 0.02, "mean_absolute_difference_as_percent_of_the_mean_size": 9.0, "mean_absolute_difference_in_changes_between_members_as_percent_of_their_mean_size": 27.9}}}, {"quantity": "the energy of the fastest reaction's top on the full layer, from the reactants, in eV", "methods_and_checks": ["Plane-wave PAW DFT on slabs in the DFT code. Learned potentials proposed the structures, r²SCAN+rVV10 converged them, and any other method is a single point on those. Energies have no zero-point terms. Each member has the fastest of its searched reactions, by transition-state theory at 250 °C and 10 Pa, so the sort can change along the series. A product can fall back until its by-product leaves, or until a further step uses it up, which is assumed to take a second. An H atom that splits off an arriving molecule on a metal is assumed not to return. The layer is one packing in a small periodic cell, on an ideal slab, and a missing molecule repeats in every cell. A real layer has a range of gaps, and boundaries and dirt, and can spread aside to make room. A co-reactant can also change it, as by hydrolysing a silane's remaining ligands. So these numbers don't say whether a real film grows. No barrier in a layer has been checked against a measurement. Forty cases on layers were searched again, from another seed and with twice the effort. In r²SCAN+rVV10, 76 bound states moved by 0.06 eV on average (5% of the binding), and three were lower by 0.2 to 0.9 eV. 126 reactions' tops moved by 0.15 eV (13% of their mean distance from the gas's level): 12 were lower by 0.2 to 1.3 eV, and 14 higher by 0.2 to 1.0. So the fastest rate at 250 °C moved over a hundredfold on 17 of 75 faces. Both searches share their potentials and their rules for sites, and can miss the same path. These are calculated steps on ideal slabs, and no forecast of whether or where a film grows, even where the methods agree. A rule that we built on such steps called 22 of 50 published cases of selective deposition rightly (44%), where always saying “no selectivity” gets 25."], "members": [{"member": "Hf(NMe₂)₄ [tetrakis(dimethylamido)hafnium]", "note": "[C₆H₄N₃]H* + Hf(NMe₂)₄ → [C₆H₄N₃]Hf(NMe₂)₃* + HNMe₂, where the inhibitor's group is in square brackets.", "r²SCAN+rVV10": -0.82, "rev-vdW-DF2": -0.59, "optB88-vdW": -0.83}, {"member": "HfCl₄ [hafnium tetrachloride]", "note": "HfCl₄ → HfCl₃* + Cl*.", "r²SCAN+rVV10": -1.17, "rev-vdW-DF2": -0.89, "optB88-vdW": -1.07}, {"member": "HfCp(NMe₂)₃ [(cyclopentadienyl)tris(dimethylamido)hafnium]", "note": "HfCp(NMe₂)₃ → C₁₁H₂₂HfN₃* + H*, by C–H scission. Its product has a HfC₁₁H₂₂N₃ with no bond to the face or the layer. Whether that would stay wasn't calculated.", "r²SCAN+rVV10": -0.06, "rev-vdW-DF2": 0.07, "optB88-vdW": -0.12}, {"member": "Mo(CO)₆ [hexacarbonylmolybdenum]", "note": "Mo(CO)₆ → Mo(CO)₅* + CO*. Its top is a constrained structure, and no saddle.", "r²SCAN+rVV10": -1.18, "rev-vdW-DF2": -0.85, "optB88-vdW": -0.93}, {"member": "MoCl₅ [molybdenum pentachloride]", "note": "MoCl₅ → MoCl₄* + Cl*. Somewhere on its path inhibitors have moved across the face, with no barrier calculated for that.", "r²SCAN+rVV10": -4.62, "rev-vdW-DF2": -4.34, "optB88-vdW": -4.71}], "agreement": {"margin": 0.1, "all methods": {"on_each_member's_sign": {"agree": 4, "disagree": 0, "too_close_to_tell": 1}, "on_each_pair's_order": {"agree": 8, "disagree": 0, "too_close_to_tell": 2}}, "rev-vdW-DF2 against r²SCAN+rVV10": {"on_each_member's_sign": {"agree": 4, "disagree": 0, "too_close_to_tell": 1}, "on_each_pair's_order": {"agree": 9, "disagree": 0, "too_close_to_tell": 1}, "mean_difference": 0.25, "mean_absolute_difference_as_percent_of_the_mean_size": 15.9, "mean_absolute_difference_in_changes_between_members_as_percent_of_their_mean_size": 4.7}, "optB88-vdW against r²SCAN+rVV10": {"on_each_member's_sign": {"agree": 4, "disagree": 0, "too_close_to_tell": 1}, "on_each_pair's_order": {"agree": 8, "disagree": 0, "too_close_to_tell": 2}, "mean_difference": 0.038, "mean_absolute_difference_as_percent_of_the_mean_size": 6.5, "mean_absolute_difference_in_changes_between_members_as_percent_of_their_mean_size": 8.9}}}, {"quantity": "the whole precursor's adsorption energy on the layer with one molecule missing, in eV", "methods_and_checks": ["Plane-wave PAW DFT on slabs in the DFT code. Learned potentials proposed the structures, r²SCAN+rVV10 converged them, and any other method is a single point on those. Energies have no zero-point terms. Each member has the fastest of its searched reactions, by transition-state theory at 250 °C and 10 Pa, so the sort can change along the series. A product can fall back until its by-product leaves, or until a further step uses it up, which is assumed to take a second. An H atom that splits off an arriving molecule on a metal is assumed not to return. The layer is one packing in a small periodic cell, on an ideal slab, and a missing molecule repeats in every cell. A real layer has a range of gaps, and boundaries and dirt, and can spread aside to make room. A co-reactant can also change it, as by hydrolysing a silane's remaining ligands. So these numbers don't say whether a real film grows. No barrier in a layer has been checked against a measurement. Forty cases on layers were searched again, from another seed and with twice the effort. In r²SCAN+rVV10, 76 bound states moved by 0.06 eV on average (5% of the binding), and three were lower by 0.2 to 0.9 eV. 126 reactions' tops moved by 0.15 eV (13% of their mean distance from the gas's level): 12 were lower by 0.2 to 1.3 eV, and 14 higher by 0.2 to 1.0. So the fastest rate at 250 °C moved over a hundredfold on 17 of 75 faces. Both searches share their potentials and their rules for sites, and can miss the same path. These are calculated steps on ideal slabs, and no forecast of whether or where a film grows, even where the methods agree. A rule that we built on such steps called 22 of 50 published cases of selective deposition rightly (44%), where always saying “no selectivity” gets 25."], "members": [{"member": "Hf(NMe₂)₄ [tetrakis(dimethylamido)hafnium]", "r²SCAN+rVV10": -2.44, "rev-vdW-DF2": -1.83, "optB88-vdW": -1.83}, {"member": "HfCl₄ [hafnium tetrachloride]", "r²SCAN+rVV10": -3.23, "rev-vdW-DF2": -2.88, "optB88-vdW": -2.9}, {"member": "HfCp(NMe₂)₃ [(cyclopentadienyl)tris(dimethylamido)hafnium]", "r²SCAN+rVV10": -2.42, "rev-vdW-DF2": -2.05, "optB88-vdW": -1.99}, {"member": "Mo(CO)₆ [hexacarbonylmolybdenum]", "r²SCAN+rVV10": -0.56, "rev-vdW-DF2": -0.4, "optB88-vdW": -0.56}, {"member": "MoCl₅ [molybdenum pentachloride]", "r²SCAN+rVV10": -6.76, "rev-vdW-DF2": -6.2, "optB88-vdW": -6.13}], "agreement": {"margin": 0.1, "all methods": {"on_each_member's_sign": {"agree": 5, "disagree": 0}, "on_each_pair's_order": {"agree": 9, "disagree": 0, "too_close_to_tell": 1}}, "rev-vdW-DF2 against r²SCAN+rVV10": {"on_each_member's_sign": {"agree": 5, "disagree": 0}, "on_each_pair's_order": {"agree": 9, "disagree": 0, "too_close_to_tell": 1}, "mean_difference": 0.41, "mean_absolute_difference_as_percent_of_the_mean_size": 13.3, "mean_absolute_difference_in_changes_between_members_as_percent_of_their_mean_size": 8.4}, "optB88-vdW against r²SCAN+rVV10": {"on_each_member's_sign": {"agree": 5, "disagree": 0}, "on_each_pair's_order": {"agree": 9, "disagree": 0, "too_close_to_tell": 1}, "mean_difference": 0.4, "mean_absolute_difference_as_percent_of_the_mean_size": 13.0, "mean_absolute_difference_in_changes_between_members_as_percent_of_their_mean_size": 11.7}}}, {"quantity": "the energy of the fastest reaction's top on the layer with one molecule missing, from the reactants, in eV", "methods_and_checks": ["Plane-wave PAW DFT on slabs in the DFT code. Learned potentials proposed the structures, r²SCAN+rVV10 converged them, and any other method is a single point on those. Energies have no zero-point terms. Each member has the fastest of its searched reactions, by transition-state theory at 250 °C and 10 Pa, so the sort can change along the series. A product can fall back until its by-product leaves, or until a further step uses it up, which is assumed to take a second. An H atom that splits off an arriving molecule on a metal is assumed not to return. The layer is one packing in a small periodic cell, on an ideal slab, and a missing molecule repeats in every cell. A real layer has a range of gaps, and boundaries and dirt, and can spread aside to make room. A co-reactant can also change it, as by hydrolysing a silane's remaining ligands. So these numbers don't say whether a real film grows. No barrier in a layer has been checked against a measurement. Forty cases on layers were searched again, from another seed and with twice the effort. In r²SCAN+rVV10, 76 bound states moved by 0.06 eV on average (5% of the binding), and three were lower by 0.2 to 0.9 eV. 126 reactions' tops moved by 0.15 eV (13% of their mean distance from the gas's level): 12 were lower by 0.2 to 1.3 eV, and 14 higher by 0.2 to 1.0. So the fastest rate at 250 °C moved over a hundredfold on 17 of 75 faces. Both searches share their potentials and their rules for sites, and can miss the same path. These are calculated steps on ideal slabs, and no forecast of whether or where a film grows, even where the methods agree. A rule that we built on such steps called 22 of 50 published cases of selective deposition rightly (44%), where always saying “no selectivity” gets 25."], "members": [{"member": "Hf(NMe₂)₄ [tetrakis(dimethylamido)hafnium]", "note": "Hf(NMe₂)₄ → C₈H₂₃HfN₄* + H*, by C–H scission.", "r²SCAN+rVV10": -1.99, "rev-vdW-DF2": -1.4, "optB88-vdW": -1.28}, {"member": "HfCl₄ [hafnium tetrachloride]", "note": "HfCl₄ → HfCl₃* + Cl*.", "r²SCAN+rVV10": -2.78, "rev-vdW-DF2": -2.45, "optB88-vdW": -2.45}, {"member": "HfCp(NMe₂)₃ [(cyclopentadienyl)tris(dimethylamido)hafnium]", "note": "HfCp(NMe₂)₃ → C₁₁H₂₂HfN₃* + H*, by C–H scission.", "r²SCAN+rVV10": -1.28, "rev-vdW-DF2": -1.0, "optB88-vdW": -1.05}, {"member": "Mo(CO)₆ [hexacarbonylmolybdenum]", "note": "Mo(CO)₆ → Mo(CO)₅* + CO*. It's taken to have no barrier, which DFT didn't test. Somewhere on its path other bonds changed too, or an inhibitor was pushed up."}, {"member": "MoCl₅ [molybdenum pentachloride]", "note": "MoCl₅ → its products* (Mo–Cl parted). It's taken to have no barrier, which DFT didn't test."}], "agreement": {"margin": 0.1, "all methods": {"on_each_member's_sign": {"agree": 3, "disagree": 0}, "on_each_pair's_order": {"agree": 3, "disagree": 0}}, "rev-vdW-DF2 against r²SCAN+rVV10": {"on_each_member's_sign": {"agree": 3, "disagree": 0}, "on_each_pair's_order": {"agree": 3, "disagree": 0}, "mean_difference": 0.4, "mean_absolute_difference_as_percent_of_the_mean_size": 19.8, "mean_absolute_difference_in_changes_between_members_as_percent_of_their_mean_size": 20.7}, "optB88-vdW against r²SCAN+rVV10": {"on_each_member's_sign": {"agree": 3, "disagree": 0}, "on_each_pair's_order": {"agree": 3, "disagree": 0}, "mean_difference": 0.423, "mean_absolute_difference_as_percent_of_the_mean_size": 21.0, "mean_absolute_difference_in_changes_between_members_as_percent_of_their_mean_size": 32.0}}}]}